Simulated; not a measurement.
{"series": "Pairs of C on a site of N with a defect on a site of N in β-Si3N4, at the charge -2", "what_changes": "the partner", "about": "These values are gathered from the members' own records, and the series may have further members that aren't given here. A pair of members is compared in the methods that have both. The methods disagree on it if two put it in opposite orders, each by more than any stated margin, and it's otherwise too close to tell if one is within that margin. Signs are counted likewise. A percentage is null where the mean size is within the margin. Agreement between methods doesn't show that they're right.", "quantities": [{"quantity": "the relaxation volume with the Fermi level tied to the valence band's edge, in Å³", "methods_and_checks": ["Plane-wave PAW DFT, from supercells' stresses, with each method on its own lattice. Against measurements, and as a share of their mean size, HSE06 missed the volumes of 12 dopants in Si, Ge, GaAs and diamond by 20% on average, the pressure shifts of 16 levels in Si, Ge, GaAs and InP by 19%, and the traceless dipoles of 6 defects in Si and diamond by 26%, with every clear sign right. Most of those levels' shifts are largely the band's own. No other host was checked, and so no oxide or nitride."], "members": [{"member": "C on a site of N", "note": "In the search this pair lay above its separated parts at every Fermi level, so it isn't bound, and would last only while they can't move.", "HSE06": 7.6, "DD-r²SCAN": 7.6, "r²SCAN": 7.8}, {"member": "Si on a site of N", "note": "In the search this pair lay above its separated parts at every Fermi level, so it isn't bound, and would last only while they can't move.", "HSE06": 15.7, "DD-r²SCAN": 15.8, "r²SCAN": 16.1}], "agreement": {"margin": 0.7, "all methods": {"on_each_member's_sign": {"agree": 2, "disagree": 0}, "on_each_pair's_order": {"agree": 1, "disagree": 0}}, "DD-r²SCAN against HSE06": {"on_each_member's_sign": {"agree": 2, "disagree": 0}, "on_each_pair's_order": {"agree": 1, "disagree": 0}, "mean_difference": 0.05, "mean_absolute_difference_as_percent_of_the_mean_size": 0.4, "mean_absolute_difference_in_changes_between_members_as_percent_of_their_mean_size": 1.2}, "r²SCAN against HSE06": {"on_each_member's_sign": {"agree": 2, "disagree": 0}, "on_each_pair's_order": {"agree": 1, "disagree": 0}, "mean_difference": 0.3, "mean_absolute_difference_as_percent_of_the_mean_size": 2.6, "mean_absolute_difference_in_changes_between_members_as_percent_of_their_mean_size": 2.5}}}]}